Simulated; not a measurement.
{"reaction": "VCl4 + AlH(CH3)2 → VHCl3 + Al(CH3)2Cl", "what": "Exchange of ligands in the gas: Cl on V changes places with H on the Al of AlH(CH3)2.", "about": "One reaction of two uncharged molecules in the gas. The first is a precursor for atomic layer or chemical vapour deposition, a fragment of one or the product of its earlier exchanges, and the other a co-reactant, etchant, by-product or radical that it may meet. Such reactions run where doses overlap, and are only analogues of those on a surface. The reaction was listed by rule, so the same pair may react faster in another way, and its molecules may never have been made. Each is taken as a monomer, though some, such as BH3 and many of Al's, dimerise. Formulas show which atoms are joined, and no multiple bonds.", "method": {"program": "PySCF 2.15.1, in Gaussian basis sets with density fitting. Elements beyond Kr have scalar-relativistic core potentials, and lighter ones no relativity.", "search": "The learned potential OrbMol-v2 searched each molecule's shapes, conformers and spins. It sought the path from random guesses with the bonds half made, and by drawing the free molecules together, and followed each saddle down on both sides. Isomers of one complex are taken to interconvert freely.", "structures": "The lowest few forms of each molecule and the lowest path's saddles were relaxed in ωB97X-D3(BJ), in def2-TZVP with def2-SVP on C and H. So were that path's intermediates, and the reactants' complex and the deepest one where the potential binds them by over 34 kJ/mol, in one whole spin. That functional also gave the harmonic vibrations (by finite differences), the dipoles, the Mayer bond orders and the Hirshfeld charges, whose free atoms are spherical, spin-restricted Hartree–Fock ones.", "energies": "Single points on those structures in def2-TZVPD, with no counterpoise correction. ωB97M-V is the main method, and each molecule has the spin that is lowest in it. Open shells are unrestricted, and so is a singlet saddle, pair's complex or molecule with a partly filled d shell, where ωB97X-D3(BJ) finds that lower. Those states were tested for stability only in that functional, from which the others start. The d⁰ molecules of Cr, Ru and Os were tested too, unless a doubt says otherwise, but are taken as open shells only where all four functionals prefer that by 8 kJ/mol or more, since exact exchange favours it. Other singlet molecules are restricted and untested. r²SCAN has no exact exchange, and usually puts barriers too low. Spin–orbit coupling is left out, but for the levels of free O, OH and halogen atoms, which are from separate first-order PBE0 runs in our DFT code.", "CCSD(T)": "On restricted Hartree–Fock orbitals with a frozen core, in def2-TZVPP, plus MP2's change on going to def2-QZVPP. It isn't extrapolated to a complete basis. Transition metals' outer s and p shells, and the d shells of Ga to Br and In to I, are correlated in these valence bases with no counterpoise correction, which overbinds their saddles and complexes (by up to 26 kJ/mol, or 39%, in a few tests in MP2).", "thermal_terms": "Ideal gases at 1 bar, of rigid rotors with unscaled harmonic vibrations, each in one conformer. The entropy of modes under about 100 cm⁻¹ is damped by Grimme's formula. All the methods share these terms.", "rates": "Transition-state theory from the free reactants over each saddle, with Eckart's tunnelling. That is in series with their meeting, as hard spheres 5 Å across, and with the products' parting, by detailed balance with such a meeting (or for a single product, with its falling apart at kT/h). They're forward rates, in the limit of high pressure, with any complex in a steady state. An error of 10 kJ/mol changes one eightfold at 300 °C. The shared entropies' error can be tenfold too, and isn't in the spread."}, "known_errors": ["Against measurements on small molecules, ωB97M-V missed three of our five marks. Its reaction enthalpies are off by 7 kJ/mol on average (8%) in 27 cases with no transition metal, which passed, and by 20 (24%) in 14 with one, which missed. Its 16 rates of abstraction are off threefold on average, which passed. Its 12 other rates are off twentyfold, and their changes between like cases by 106%, which missed. The worst are its only two of transition metals: Ti(NMe2)4 with NH3 is ten million times too slow, for no known reason, and Fe(CO)4 with H2, which changes spin, 20,000 times too fast. Its 20 activation energies are off by 7 kJ/mol (42%), which missed. In that order CCSD(T), which lacks that Ti case, is off by 6%, 16%, elevenfold, eightfold and 21%. Four more cases have no calculated rate. Nearly all the rates are of silanes and germanes, and none is of Mo, W, Ru, Rh or Ir, nor of an exchange between centres, a silylation, an addition to an oxo or a transfer of O.", "In 47 random cases with a rate, most of them small, a separate search from other random starts gave one over ten times higher in 1 (2%), by 300,000 times, and over ten times lower in 2.", "DFT refines only the potential's lowest saddle for a stage, unless that fails. "], "molecules": {"VCl4": {"spin": "doublet", "reacting_bonds": ["V–Cl 2.12 Å, order 1.20"], "charges_e": ["V +0.34"], "dipole_D": 0.0, "symmetry_number": 12}, "AlH(CH3)2": {"spin": "singlet", "reacting_bonds": ["Al–H 1.59 Å, order 0.94"], "charges_e": ["Al +0.55"], "dipole_D": 0.75, "symmetry_number": 2}, "VHCl3": {"spin": "doublet", "reacting_bonds": ["V–H 1.58 Å, order 0.96"], "charges_e": ["V +0.35"], "dipole_D": 0.64, "symmetry_number": 1}, "Al(CH3)2Cl": {"spin": "singlet", "reacting_bonds": ["Al–Cl 2.11 Å, order 1.14"], "charges_e": ["Al +0.58"], "dipole_D": 2.18, "symmetry_number": 2}}, "reaction_enthalpy_at_298_K_kJ_mol": {"ωB97M-V": -52.1, "PW6B95-D3(BJ)": -38.0, "PBE0-D3(BJ)": -37.4, "r²SCAN-D4": -26.9, "CCSD(T)": -41.4, "range": "25.2 kJ/mol, 64% of their mean size", "signs": "agree"}, "of_which_zero_point_kJ_mol": 0.7, "reaction_entropy_at_298_K_J_mol_K": 28.6, "ωB97M-V_reaction_free_energy_at_1_bar_kJ_mol": {"100 °C": -62.7, "200 °C": -65.5, "300 °C": -68.3, "400 °C": -71.2}, "paths": [{"whole_spin": "doublet", "tries": 128, "path": "The lowest that one search found. A lower one may exist.", "another_search": "Those tries were in two searches, and the other's path is 0.0 powers of ten slower at 300 °C in ωB97M-V.", "stages": [{"no_barrier": "On the potential the free reactants can fall together into an intermediate with both the old and the new bonds with no barrier. ωB97X-D3(BJ) single points at 22 places on that approach, from +3 to -119 kJ/mol over those molecules in their lowest spins, show none over 4 kJ/mol, though one between two of them wouldn't show, and that functional and basis tend to bind more than ωB97M-V does."}, {"no_barrier": "On the potential the free products can fall together into an intermediate with both the old and the new bonds with no barrier. ωB97X-D3(BJ) single points at 19 places on that approach, from +4 to -79 kJ/mol over those molecules in their lowest spins, show none over 4 kJ/mol, though one between two of them wouldn't show, and that functional and basis tend to bind more than ωB97M-V does."}], "lowest_complexes_found": [{"what": "the products' complex", "enthalpy_over_the_free_reactants_at_298_K_kJ_mol": {"ωB97M-V": -136.6, "PW6B95-D3(BJ)": -125.3, "PBE0-D3(BJ)": -125.3, "r²SCAN-D4": -109.4, "range": "27.2 kJ/mol, 22% of their mean size", "signs": "agree"}, "entropy_at_298_K_J_mol_K": -161.2, "parting": ["V–Cl 2.37 Å, order 0.67", "Al–H 4.16 Å, order 0.00"], "forming": ["V–H 1.58 Å, order 0.93", "Al–Cl 2.29 Å, order 0.60"], "other_bonds_between_the_two": ["Cl–Al 2.31 Å, order 0.57"], "charge_on_the_first_reactants_atoms_e": -0.06, "spin_on_them": 1.06}, {"what": "an intermediate with both the old and the new bonds", "enthalpy_over_the_free_reactants_at_298_K_kJ_mol": {"ωB97M-V": -97.9, "PW6B95-D3(BJ)": -102.0, "PBE0-D3(BJ)": -103.1, "r²SCAN-D4": -97.5, "range": "5.6 kJ/mol, 6% of their mean size", "signs": "agree"}, "entropy_at_298_K_J_mol_K": -157.0, "parting": ["V–Cl 2.44 Å, order 0.59", "Al–H 1.77 Å, order 0.29"], "forming": ["V–H 1.67 Å, order 0.65", "Al–Cl 2.22 Å, order 0.71"], "other_bonds_between_the_two": ["V–Al 2.97 Å, order 0.22"], "charge_on_the_first_reactants_atoms_e": -0.09, "spin_on_them": 1.03}, {"what": "the reactants' complex", "enthalpy_over_the_free_reactants_at_298_K_kJ_mol": {"ωB97M-V": -22.1, "PW6B95-D3(BJ)": -26.7, "PBE0-D3(BJ)": -24.3, "r²SCAN-D4": -23.6, "range": "4.6 kJ/mol, 19% of their mean size", "signs": "agree"}, "entropy_at_298_K_J_mol_K": -149.5, "parting": ["V–Cl 2.16 Å, order 1.02", "Al–H 1.60 Å, order 0.94"], "forming": ["V–H 3.94 Å, order 0.00", "Al–Cl 2.62 Å, order 0.24"], "charge_on_the_first_reactants_atoms_e": 0.22, "spin_on_them": 1.0}]}], "rates": {"no_saddle": "The methods enter only by the reaction's free energy, so their agreement says nothing of the rate's error.", "°C": [100, 200, 300, 400], "log10_rate_constant_cm3_per_molecule_and_s": {"hard spheres": [-9.5, -9.4, -9.4, -9.4]}, "ωB97M-V_log10_chance_per_collision": [0.0, 0.0, 0.0, 0.0], "ωB97M-V_limited_at_300_°C_by": "the reactants' meeting, so this is only a ceiling, and the need to line up can make the real rate far lower"}, "run_times": ["search over shapes, conformers and spins, with the learned potential OrbMol-v2, 4 runs (5 to 10 atoms): 15 to 28 s each on 4 vCPUs (AMD EPYC).", "ωB97X-D3(BJ) relaxations and vibrations, and single points in four functionals, in PySCF, 2 runs (5 atoms): 1,174 to 1,473 s each on 16 vCPUs (AMD EPYC).", "ωB97X-D3(BJ) relaxations and vibrations, and single points in four functionals, in PySCF, 2 runs (10 atoms): 106 to 141 s each on 4 vCPUs (AMD EPYC).", "search for a reaction's path, with the learned potential OrbMol-v2, 2 runs (15 atoms): 223 to 351 s each on 16 vCPUs (AMD EPYC, Intel Xeon).", "ωB97X-D3(BJ) single points along a path, in PySCF, 3 runs (15 atoms): 3,229 to 3,849 s each on 8 vCPUs (AMD EPYC, Intel Xeon).", "ωB97X-D3(BJ) saddle search and vibrations, and single points in four functionals, in PySCF (15 atoms): 3,056 s on 8 vCPUs (AMD EPYC).", "ωB97X-D3(BJ) relaxation of a complex, its vibrations, and single points in four functionals, in PySCF, 6 runs (15 atoms): 3,020 to 4,270 s each on 8 vCPUs (AMD EPYC, Intel Xeon).", "CCSD(T) in a triple-zeta basis, and MP2 in that and a quadruple-zeta one, in PySCF (5 atoms): 1,259 s on 16 vCPUs (Intel Xeon).", "CCSD(T) in a triple-zeta basis, and MP2 in that and a quadruple-zeta one, in PySCF (10 atoms): 158 s on 4 vCPUs (AMD EPYC).", "CCSD(T) in a triple-zeta basis, and MP2 in that and a quadruple-zeta one, in PySCF, 2 runs (5 to 10 atoms): 167 to 1,001 s each on 8 vCPUs (AMD EPYC, Intel Xeon)."]}